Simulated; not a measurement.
{"material": "Fm-3m Rb₂PtCl₆(110) on P-4m2 Si₃Ge(112) [diamond structure (110)]", "family": "junctions of semiconductors and insulators", "design": {"substrate": "Si3Ge", "film": "Rb2PtCl6", "fit": 1}, "method": "One abrupt interface between two stoichiometric slabs in vacuum, at 0 K, with the film strained to the substrate. Indices are on the axes of each space group's standard setting. Each crystal was relaxed beforehand in r²SCAN+rVV10 in VASP. The learned potential PET-MAD ranked its faces and endings, and with D3 chose the arrangement, and but for magnetic metals and some other magnets set the film's thinning and inner displacements and each slab's far face, which DFT holds as they are. r²SCAN+rVV10 in our DFT code (PAW, 480 eV, dipole correction) relaxed up to 6 Å on each side of the interface, and the same atoms of each slab alone, for up to three pairs of endings. The values are those of the pair with the highest work of separation less the cost of its two cuts, which is the potential's less what the bare slabs gain in DFT. Band edges are those of the unstrained bulk crystals in HSE06, plus any spin–orbit shift from r²SCAN in VASP, lined up by the atoms' potentials in each slab's middle, and followed to the interface along any field there.", "check_against_measurements": {"summary": "The valence offsets were compared with published measurements on 103 pairs, whatever face was measured, and the conduction offsets on 40, many of them derived from measured gaps. They were 0.91 and 0.93 eV off (root mean square). Half of the valence offsets were within 0.38 eV, but 19 missed by over 1 eV, and the worst by 3.9 eV. Sorted afterwards, those with a face that is said to be made neutral by a partly filled plane, or with a warning of a field, did no better than predicting no change, and those with a gap of over 6 eV were about 1.2 eV off. The work and the dipole are unchecked. About a fifth of the library was added after this comparison: most of its magnets, ordered alloys and semimetals, every crystal of over 24 atoms, and those with Pr, Nd or a noble gas.", "properties": {"valence offset": {"bar": "missed, with a mean error in a change of 0.92 eV, against a bar of 0.35 and 1.76 for predicting no change", "least_change_taken_as_resolved": "0.95 eV"}, "conduction offset": {"bar": "missed, with a mean error in a change of 0.70 eV, against a bar of 0.35 and 1.42 for predicting no change", "least_change_taken_as_resolved": "0.95 eV"}}}, "known_limit": "Our DFT code often warns that a k-mesh, which is shifted off Γ, lacks the crystal's symmetry. For 107 bulk crystals with that warning, the HSE06 gaps were within 0.1 eV of VASP's. Its effect on the slabs is untested.", "warnings": ["Si₃Ge is a small ordered cell, which stands for a crystal whose mixed atoms are usually disordered. Its gap and band edges may differ from a random one's by a few tenths of an eV.", "Nothing tests how far the two crystals would react in time, or whether this interface could be grown. Other faces, endings or oxygen contents can give very different values."], "caution": "Some of these results are doubtful; see the notes after them.", "substrate": {"formula": "Si3Ge", "space_group": "P-4m2", "lattice_lengths_A": [3.868, 3.868, 5.496], "face": "(112)", "cells_in_the_ending": 1, "outer_planes_before_relaxing": "Si₃Ge, Si₃Ge at 2.0 Å", "on_the_relaxed_bare_face": "each element's outermost atom lies at a depth of 0.0 Å for Ge and 0.3 Å for Si", "hse06_gap_eV": 0.82, "r2scan_rvv10_gap_without_spin_orbit_coupling_eV": 0.47, "spin_orbit_coupling_included": true, "bare_ionisation_energy_eV": 5.24, "bare_electron_affinity_eV": 4.41}, "film": {"formula": "Rb2PtCl6", "space_group": "Fm-3m", "lattice_lengths_A": [9.836, 9.836, 9.836], "face": "(110)", "cells_in_the_ending": 1, "outer_planes_before_relaxing": "Cl₂, Rb₂PtCl₂ at 1.6 Å (the cut goes through a plane of Cl₄, and leaves it partly filled, with Cl₂)", "on_the_relaxed_bare_face": "each element's outermost atom lies at a depth of 0.0 Å for Cl, 1.6 Å for Pt and 1.7 Å for Rb", "note": "The lattice lengths are the unstrained crystal's, and the bare levels the strained film's.", "hse06_gap_eV": 3.02, "r2scan_rvv10_gap_without_spin_orbit_coupling_eV": 2.03, "spin_orbit_coupling_included": true, "bare_ionisation_energy_eV": 7.98, "bare_electron_affinity_eV": 4.97}, "fit": "2 cells of Rb₂PtCl₆(110) on 3 of Si₃Ge(112), with [001] along [20-1], in 127.3 Å² and 264 atoms; the film is strained by −3.4% and −3.7% in the plane and +3.3% along its normal", "values": {"valence_offset_eV": -1.53, "conduction_offset_eV": 0.66, "work_of_separation_J_per_m2": 0.65, "shortest_distance_across_A": 2.11, "interface_dipole_eV": 1.22, "alignment": "straddling (type I), with the lower conduction edge in Si₃Ge and the higher valence edge in Si₃Ge"}, "standard_errors": {}, "definitions": {"valence_offset_eV": "The film's valence edge less the substrate's.", "conduction_offset_eV": "The film's conduction edge less the substrate's.", "work_of_separation_J_per_m2": "The energy to part the interface into two relaxed slabs, with the film still strained.", "shortest_distance_across_A": "The shortest distance between an atom of the substrate and one of the film.", "interface_dipole_eV": "How far joining raises the film's levels against the substrate's, from where a common vacuum level puts them."}, "search": ["the learned potential PET-MAD, with D3's dispersion, relaxed 32 placings, and has a work of separation of 0.62 J/m² for this one", "Si₃Ge ends, before relaxing and in one cell of its face, in Si₃Ge, Si₃Ge at 2.0 Å", "Rb₂PtCl₆ ends, before relaxing and in one cell of its face, in Cl₂, Rb₂PtCl₂ at 1.6 Å (the cut goes through a plane of Cl₄, and leaves it partly filled, with Cl₂)", "Si₃Ge's indices are on its ordered cell's axes, and its (112) is the (110) face of its parent diamond structure", "the far face of Si₃Ge, away from the interface, is capped with hydrogen, which the count of atoms includes"], "other_endings": [], "bonding": "shortest distance across 2.11 Å (Cl–Si, the film's atom first); contacts within 1.17 times their covalent radii and 0.7 Å of both atoms' shortest: Cl–Si 3.1 per nm² at 2.11–2.28 Å, Cl–Ge 0.8 per nm² at 2.33 Å", "structure": {"cell_A": [[5.47, 7.754, 0.0], [-10.941, 7.754, 0.0], [0.0, 0.0, 60.48]], "symbols": "Si Ge Si Si Si Ge Si Si Si Ge Si Si Si Ge Si Si Si Ge Si Si Si Ge Si Si Si Ge Si Si Si Ge Si Si Si Ge Si Si Si Ge Si Si Si Ge Si Si Si Ge Si Si H H H H Si Ge Si Si Si Ge Si Si Si Ge Si Si Si Ge Si Si Si Ge Si Si Si Ge Si Si Si Ge Si Si Si Ge Si Si Si Ge Si Si Si Ge Si Si Si Ge Si Si Si Ge Si Si H H H H Si Ge Si Si Si Ge Si Si Si Ge Si Si Si Ge Si Si Si Ge Si Si Si Ge Si Si Si Ge Si Si Si Ge Si Si Si Ge Si Si Si Ge Si Si Si Ge Si Si Si Ge Si Si H H H H Cl Cl Rb Rb Pt Cl Cl Cl Cl Cl Cl Rb Rb Pt Cl Cl Cl Cl Cl Cl Rb Rb Pt Cl Cl Cl Cl Cl Cl Rb Rb Pt Cl Cl Cl Cl Cl Cl Rb Rb Pt Cl Cl Cl Cl Cl Cl Rb Rb Pt Cl Cl Cl Cl Cl Cl Rb Rb Pt Cl Cl Cl Cl Cl Cl Rb Rb Pt Cl Cl Cl Cl Cl Cl Rb Rb Pt Cl Cl Cl Cl Cl Cl Rb Rb Pt Cl Cl Cl Cl Cl Cl Rb Rb Pt Cl Cl Cl Cl Cl Cl Rb Rb Pt Cl Cl Cl Cl", "substrate_atoms": 156, "positions_from_the_learned_potential_A": [[-4.06, 11.55, 8.42], [-2.75, 13.53, 8.44], [-2.75, 9.62, 8.45], [-9.59, 7.72, 8.45], [-1.36, 9.61, 10.34], [-5.46, 11.57, 10.35], [-5.47, 15.44, 10.37], [-6.84, 5.77, 10.37], [-9.57, 7.66, 12.27], [-2.74, 9.63, 12.29], [-2.73, 13.5, 12.3], [-4.1, 11.59, 12.31], [-6.84, 5.72, 14.21], [-5.47, 15.44, 14.23], [-5.47, 11.56, 14.23], [-1.37, 9.64, 14.25], [-4.1, 11.55, 16.15], [-2.74, 13.51, 16.17], [-2.74, 9.63, 16.17], [-9.57, 7.71, 16.19], [-1.37, 9.62, 18.09], [-5.47, 11.58, 18.1], [-5.47, 15.45, 18.1], [-6.84, 5.78, 18.12], [-9.57, 7.69, 20.02], [-2.74, 9.65, 20.04], [-2.74, 13.52, 20.04], [-4.1, 11.61, 20.06], [-6.84, 5.76, 21.96], [-5.47, 15.47, 21.98], [-5.47, 11.6, 21.98], [-1.37, 9.68, 22.0], [-4.1, 11.58, 23.9], [-2.74, 13.54, 23.92], [-2.74, 9.67, 23.92], [-9.57, 7.75, 23.94], [-1.37, 9.63, 25.84], [-5.49, 11.59, 25.83], [-10.91, 7.75, 25.89], [-6.83, 5.82, 25.88], [-9.66, 7.71, 27.92], [-2.78, 9.61, 27.78], [-8.2, 5.85, 27.78], [-4.01, 11.65, 27.68], [-6.49, 5.82, 29.39], [-5.12, 7.63, 30.12], [-5.5, 11.66, 29.44], [-1.28, 9.71, 29.64], [-4.94, 11.55, 7.21], [-7.32, 5.8, 7.2], [-1.89, 9.59, 7.23], [-10.46, 7.72, 7.24], [1.41, 3.8, 8.42], [2.72, 5.78, 8.44], [-8.22, 9.62, 8.45], [1.35, 7.72, 8.45], [-6.83, 9.61, 10.34], [0.01, 3.82, 10.35], [-0.0, 7.69, 10.37], [-6.84, 13.53, 10.37], [1.37, 7.66, 12.27], [-8.21, 9.63, 12.29], [2.74, 5.75, 12.3], [1.37, 3.84, 12.31], [-6.84, 13.48, 14.21], [0.0, 7.68, 14.23], [0.0, 3.8, 14.23], [-6.84, 9.64, 14.25], [1.37, 3.79, 16.15], [2.74, 5.75, 16.17], [-8.21, 9.63, 16.17], [1.37, 7.71, 16.19], [-6.84, 9.62, 18.09], [-0.0, 3.82, 18.1], [0.0, 7.7, 18.1], [-6.84, 13.54, 18.12], [1.37, 7.69, 20.02], [-8.21, 9.65, 20.04], [2.74, 5.77, 20.04], [1.37, 3.85, 20.06], [-6.84, 13.51, 21.96], [-0.0, 7.72, 21.98], [0.0, 3.84, 21.98], [-6.84, 9.68, 22.0], [1.37, 3.83, 23.9], [2.74, 5.79, 23.92], [-8.21, 9.67, 23.92], [1.37, 7.75, 23.94], [-6.88, 9.63, 25.9], [0.01, 3.82, 25.88], [-0.01, 7.71, 25.84], [-6.8, 13.59, 25.83], [1.35, 7.66, 27.76], [-8.21, 9.64, 27.96], [2.75, 5.8, 27.69], [1.41, 3.88, 27.85], [-6.78, 13.64, 29.54], [-10.69, 7.67, 30.16], [-0.34, 3.94, 29.38], [-6.55, 9.58, 29.78], [0.53, 3.8, 7.21], [3.62, 5.8, 7.2], [-7.36, 9.59, 7.23], [0.48, 7.72, 7.24], [-4.06, 3.8, 8.42], [-2.75, 5.78, 8.44], [2.72, 9.62, 8.45], [-4.12, 7.72, 8.45], [-1.36, 1.85, 10.34], [0.01, 11.57, 10.35], [-5.47, 7.69, 10.37], [-1.37, 5.77, 10.37], [-4.1, 7.66, 12.27], [2.73, 9.63, 12.29], [-2.73, 5.75, 12.3], [-4.1, 3.84, 12.31], [-1.37, 5.72, 14.21], [-5.47, 7.68, 14.23], [0.0, 11.56, 14.23], [-1.37, 1.89, 14.25], [-4.1, 3.79, 16.15], [-2.74, 5.75, 16.17], [2.74, 9.63, 16.17], [-4.1, 7.71, 16.19], [-1.37, 1.86, 18.09], [0.0, 11.58, 18.1], [-5.47, 7.7, 18.1], [-1.37, 5.78, 18.12], [-4.1, 7.69, 20.02], [2.74, 9.65, 20.04], [-2.74, 5.77, 20.04], [-4.1, 3.85, 20.06], [-1.37, 5.76, 21.96], [-5.47, 7.72, 21.98], [0.0, 11.6, 21.98], [-1.37, 1.92, 22.0], [-4.1, 3.83, 23.9], [-2.74, 5.79, 23.92], [2.74, 9.67, 23.92], [-4.1, 7.75, 23.94], [-1.39, 1.87, 25.85], [0.0, 11.6, 25.86], [-5.47, 7.74, 25.87], [-1.37, 5.79, 25.88], [-4.18, 7.66, 27.85], [2.69, 9.64, 27.83], [-2.73, 5.78, 27.8], [-4.11, 3.89, 27.83], [-1.76, 5.67, 29.97], [-0.27, 7.53, 29.55], [-5.4, 3.86, 29.78], [-1.07, 1.8, 29.45], [-4.94, 3.8, 7.21], [-1.85, 5.8, 7.2], [-1.89, 1.84, 7.23], [-4.99, 7.72, 7.24], [-10.0, 8.97, 53.28], [-1.72, 3.11, 53.28], [-7.26, 9.86, 51.52], [-4.45, 13.86, 51.51], [-0.38, 2.17, 51.63], [3.73, 8.01, 51.63], [0.96, 4.08, 51.64], [-1.7, 3.1, 49.93], [-10.01, 8.99, 49.93], [0.94, 7.05, 49.71], [-7.18, 12.79, 49.71], [3.75, 8.02, 48.02], [0.96, 4.07, 48.02], [-5.85, 11.86, 48.03], [-7.19, 9.96, 48.02], [-4.51, 13.76, 48.02], [-7.18, 12.79, 46.35], [0.95, 7.04, 46.36], [-10.0, 8.98, 46.11], [-1.71, 3.1, 46.1], [-7.2, 9.94, 44.44], [-4.5, 13.77, 44.43], [-0.38, 2.16, 44.43], [3.75, 8.02, 44.44], [0.96, 4.06, 44.43], [-1.71, 3.1, 42.76], [-9.99, 8.98, 42.77], [0.95, 7.05, 42.52], [-7.18, 12.79, 42.51], [3.74, 8.0, 40.84], [0.97, 4.08, 40.84], [-5.85, 11.85, 40.84], [-7.19, 9.96, 40.84], [-4.51, 13.75, 40.84], [-7.18, 12.79, 39.17], [0.95, 7.04, 39.17], [-10.0, 8.98, 38.92], [-1.71, 3.1, 38.92], [-7.15, 10.0, 37.3], [-4.55, 13.64, 37.24], [-0.39, 2.16, 37.25], [3.76, 7.99, 37.26], [0.94, 4.07, 37.19], [-1.79, 3.08, 35.6], [-10.0, 9.0, 35.52], [0.93, 6.94, 35.18], [-7.41, 12.27, 34.47], [3.64, 7.91, 33.93], [0.55, 4.1, 33.7], [-5.84, 11.96, 32.84], [-7.13, 10.08, 31.91], [-4.71, 13.77, 33.64], [2.74, 5.44, 31.03], [0.9, 7.85, 31.54], [-4.53, 5.1, 53.28], [-7.19, 6.99, 53.28], [-1.79, 5.98, 51.52], [1.02, 9.99, 51.51], [-5.85, 6.04, 51.63], [-1.74, 11.89, 51.63], [-4.51, 7.95, 51.64], [-7.17, 6.98, 49.93], [-4.54, 5.11, 49.93], [-4.53, 10.92, 49.71], [-1.71, 8.92, 49.71], [-1.72, 11.9, 48.02], [-4.51, 7.95, 48.02], [-0.38, 7.98, 48.03], [-1.72, 6.08, 48.02], [0.96, 9.88, 48.02], [-1.71, 8.91, 46.35], [-4.52, 10.92, 46.36], [-4.53, 5.11, 46.11], [-7.18, 6.98, 46.1], [-1.73, 6.06, 44.44], [0.97, 9.9, 44.43], [-5.85, 6.04, 44.43], [-1.72, 11.9, 44.44], [-4.51, 7.94, 44.43], [-7.18, 6.97, 42.76], [-4.52, 5.11, 42.77], [-4.53, 10.92, 42.52], [-1.71, 8.91, 42.51], [-1.73, 11.88, 40.84], [-4.5, 7.96, 40.84], [-0.38, 7.98, 40.84], [-1.72, 6.08, 40.84], [0.96, 9.88, 40.84], [-1.71, 8.91, 39.17], [-4.52, 10.92, 39.17], [-4.53, 5.11, 38.92], [-7.18, 6.98, 38.92], [-1.71, 6.1, 37.32], [0.92, 9.85, 37.29], [-5.84, 6.06, 37.27], [-1.71, 11.9, 37.29], [-4.5, 7.96, 37.31], [-7.2, 7.04, 35.6], [-4.5, 5.16, 35.58], [-4.57, 10.79, 35.46], [-1.72, 8.86, 35.27], [-1.95, 11.9, 34.09], [-4.55, 8.05, 33.97], [-0.42, 8.22, 33.5], [-1.78, 6.34, 33.19], [0.84, 10.15, 33.7], [-2.22, 9.48, 31.51], [-4.23, 11.89, 31.17]], "relaxed_positions_A": [[-4.06, 11.55, 8.42], [-2.75, 13.53, 8.44], [-2.75, 9.62, 8.45], [-9.59, 7.72, 8.45], [-1.36, 9.61, 10.34], [-5.46, 11.57, 10.35], [-5.47, 15.44, 10.37], [-6.84, 5.77, 10.37], [-9.57, 7.66, 12.27], [-2.74, 9.63, 12.29], [-2.73, 13.5, 12.3], [-4.1, 11.59, 12.31], [-6.84, 5.72, 14.21], [-5.47, 15.44, 14.23], [-5.47, 11.56, 14.23], [-1.37, 9.64, 14.25], [-4.1, 11.55, 16.15], [-2.74, 13.51, 16.17], [-2.74, 9.63, 16.17], [-9.57, 7.71, 16.19], [-1.37, 9.62, 18.09], [-5.47, 11.58, 18.1], [-5.47, 15.45, 18.1], [-6.84, 5.78, 18.12], [-9.57, 7.69, 20.02], [-2.74, 9.65, 20.04], [-2.74, 13.52, 20.04], [-4.1, 11.61, 20.06], [-6.84, 5.76, 21.96], [-5.47, 15.47, 21.98], [-5.47, 11.6, 21.98], [-1.37, 9.68, 22.0], [-4.1, 11.58, 23.9], [-2.74, 13.54, 23.92], [-2.74, 9.67, 23.92], [-9.57, 7.75, 23.94], [-1.37, 9.66, 25.83], [-5.51, 11.59, 25.81], [-10.91, 7.76, 25.9], [-6.84, 5.84, 25.89], [-9.68, 7.78, 27.95], [-2.77, 9.63, 27.77], [-8.25, 5.87, 27.82], [-4.03, 11.65, 27.65], [-6.45, 5.78, 29.29], [-5.14, 7.61, 30.1], [-5.49, 11.73, 29.42], [-1.29, 9.78, 29.61], [-4.94, 11.55, 7.21], [-7.32, 5.8, 7.2], [-1.89, 9.59, 7.23], [-10.46, 7.72, 7.24], [1.41, 3.8, 8.42], [2.72, 5.78, 8.44], [-8.22, 9.62, 8.45], [1.35, 7.72, 8.45], [-6.83, 9.61, 10.34], [0.01, 3.82, 10.35], [-0.0, 7.69, 10.37], [-6.84, 13.53, 10.37], [1.37, 7.66, 12.27], [-8.21, 9.63, 12.29], [2.74, 5.75, 12.3], [1.37, 3.84, 12.31], [-6.84, 13.48, 14.21], [0.0, 7.68, 14.23], [0.0, 3.8, 14.23], [-6.84, 9.64, 14.25], [1.37, 3.79, 16.15], [2.74, 5.75, 16.17], [-8.21, 9.63, 16.17], [1.37, 7.71, 16.19], [-6.84, 9.62, 18.09], [0.0, 3.82, 18.1], [0.0, 7.7, 18.1], [-6.84, 13.54, 18.12], [1.37, 7.69, 20.02], [-8.21, 9.65, 20.04], [2.74, 5.77, 20.04], [1.37, 3.85, 20.06], [-6.84, 13.51, 21.96], [0.0, 7.72, 21.98], [0.0, 3.84, 21.98], [-6.84, 9.68, 22.0], [1.37, 3.83, 23.9], [2.74, 5.79, 23.92], [-8.21, 9.67, 23.92], [1.37, 7.75, 23.94], [-6.86, 9.62, 25.91], [0.01, 3.84, 25.86], [-0.06, 7.71, 25.8], [-6.8, 13.59, 25.83], [1.31, 7.66, 27.68], [-8.18, 9.67, 27.99], [2.74, 5.83, 27.68], [1.44, 3.9, 27.82], [-6.88, 13.62, 29.59], [-10.82, 7.73, 30.19], [-0.45, 4.08, 29.17], [-6.46, 9.63, 29.76], [0.53, 3.8, 7.21], [3.62, 5.8, 7.2], [-7.36, 9.59, 7.23], [0.48, 7.72, 7.24], [-4.06, 3.8, 8.42], [-2.75, 5.78, 8.44], [2.72, 9.62, 8.45], [-4.12, 7.72, 8.45], [-1.36, 1.85, 10.34], [0.01, 11.57, 10.35], [-5.47, 7.69, 10.37], [-1.37, 5.77, 10.37], [-4.1, 7.66, 12.27], [2.73, 9.63, 12.29], [-2.73, 5.75, 12.3], [-4.1, 3.84, 12.31], [-1.37, 5.72, 14.21], [-5.47, 7.68, 14.23], [0.0, 11.56, 14.23], [-1.37, 1.89, 14.25], [-4.1, 3.79, 16.15], [-2.74, 5.75, 16.17], [2.74, 9.63, 16.17], [-4.1, 7.71, 16.19], [-1.37, 1.86, 18.09], [0.0, 11.58, 18.1], [-5.47, 7.7, 18.1], [-1.37, 5.78, 18.12], [-4.1, 7.69, 20.02], [2.74, 9.65, 20.04], [-2.74, 5.77, 20.04], [-4.1, 3.85, 20.06], [-1.37, 5.76, 21.96], [-5.47, 7.72, 21.98], [0.0, 11.6, 21.98], [-1.37, 1.92, 22.0], [-4.1, 3.83, 23.9], [-2.74, 5.79, 23.92], [2.74, 9.67, 23.92], [-4.1, 7.75, 23.94], [-1.38, 1.89, 25.84], [0.01, 11.62, 25.89], [-5.43, 7.72, 25.9], [-1.39, 5.78, 25.89], [-4.1, 7.63, 27.87], [2.59, 9.64, 27.76], [-2.65, 5.71, 27.88], [-4.16, 3.91, 27.9], [-1.66, 5.81, 30.13], [-0.18, 7.66, 29.54], [-5.33, 3.87, 29.97], [-1.09, 1.83, 29.26], [-4.94, 3.8, 7.21], [-1.85, 5.8, 7.2], [-1.89, 1.84, 7.23], [-4.99, 7.72, 7.24], [-9.68, 8.81, 53.32], [-1.41, 2.95, 53.31], [-6.95, 9.69, 51.55], [-4.13, 13.7, 51.54], [-0.07, 2.0, 51.66], [4.05, 7.85, 51.66], [1.28, 3.91, 51.67], [-1.38, 2.93, 49.96], [-9.69, 8.83, 49.96], [1.26, 6.88, 49.74], [-6.86, 12.63, 49.74], [4.06, 7.85, 48.05], [1.27, 3.9, 48.05], [-5.54, 11.69, 48.06], [-6.88, 9.79, 48.05], [-4.2, 13.59, 48.05], [-6.86, 12.62, 46.38], [1.26, 6.88, 46.39], [-9.68, 8.82, 46.14], [-1.4, 2.93, 46.13], [-6.88, 9.77, 44.47], [-4.19, 13.61, 44.46], [-0.07, 2.0, 44.47], [4.06, 7.85, 44.47], [1.27, 3.89, 44.46], [-1.39, 2.93, 42.79], [-9.68, 8.82, 42.8], [1.26, 6.88, 42.55], [-6.87, 12.63, 42.54], [4.06, 7.84, 40.87], [1.28, 3.92, 40.87], [-5.54, 11.69, 40.87], [-6.88, 9.79, 40.87], [-4.2, 13.59, 40.87], [-6.86, 12.62, 39.2], [1.26, 6.88, 39.2], [-9.68, 8.82, 38.95], [-1.4, 2.93, 38.95], [-6.82, 9.85, 37.28], [-4.24, 13.48, 37.21], [-0.08, 1.98, 37.3], [4.07, 7.81, 37.32], [1.25, 3.88, 37.26], [-1.49, 2.9, 35.68], [-9.71, 8.83, 35.58], [1.34, 6.67, 35.65], [-7.11, 12.1, 34.57], [3.72, 7.74, 34.07], [0.83, 4.13, 33.92], [-5.65, 11.96, 32.83], [-6.91, 10.06, 31.95], [-4.5, 13.74, 33.68], [2.65, 5.29, 31.06], [1.31, 8.14, 31.25], [-4.21, 4.93, 53.32], [-6.88, 6.82, 53.31], [-1.48, 5.82, 51.55], [1.34, 9.82, 51.54], [-5.54, 5.88, 51.66], [-1.42, 11.73, 51.66], [-4.19, 7.79, 51.67], [-6.85, 6.81, 49.96], [-4.22, 4.95, 49.96], [-4.22, 10.76, 49.74], [-1.39, 8.75, 49.74], [-1.41, 11.73, 48.05], [-4.2, 7.78, 48.05], [-0.07, 7.81, 48.06], [-1.41, 5.91, 48.05], [1.27, 9.72, 48.05], [-1.39, 8.75, 46.38], [-4.21, 10.76, 46.39], [-4.21, 4.94, 46.14], [-6.87, 6.81, 46.13], [-1.41, 5.9, 44.47], [1.28, 9.73, 44.46], [-5.54, 5.87, 44.47], [-1.41, 11.73, 44.47], [-4.2, 7.77, 44.46], [-6.86, 6.81, 42.79], [-4.21, 4.94, 42.8], [-4.21, 10.76, 42.55], [-1.4, 8.75, 42.54], [-1.41, 11.71, 40.87], [-4.19, 7.79, 40.87], [-0.07, 7.81, 40.87], [-1.41, 5.91, 40.87], [1.27, 9.71, 40.87], [-1.39, 8.75, 39.2], [-4.21, 10.76, 39.2], [-4.21, 4.94, 38.95], [-6.87, 6.81, 38.95], [-1.35, 5.97, 37.33], [1.21, 9.61, 37.22], [-5.51, 5.91, 37.3], [-1.39, 11.75, 37.27], [-4.18, 7.81, 37.33], [-6.86, 6.88, 35.63], [-4.16, 5.02, 35.62], [-4.2, 10.64, 35.44], [-1.25, 8.7, 35.04], [-1.62, 11.73, 34.02], [-4.15, 7.9, 33.96], [0.05, 8.32, 33.19], [-1.2, 6.4, 32.75], [1.31, 10.18, 33.63], [-2.44, 9.51, 31.36], [-4.14, 12.11, 31.07]], "largest_force_eV_per_A": 0.016}, "notes_on_the_results": {"warnings": ["Alone, the slab of Si₃Ge has states deep in its gap, as a face that isn't fully reconstructed does. Its bare levels, the dipole and the work may therefore be far from a real surface's, and so may the line-up where the crystals hardly bond.", "Rb₂PtCl₆'s bare levels, and so the dipole, are those of its partly filled plane, and may be far from a real surface's. So may the line-up, where the crystals hardly bond.", "The joined cell has rearranged, moving an atom of Cl in Rb₂PtCl₆ by 1.8 Å, and another search could end elsewhere.", "The crystals have begun to react or mix, and the values include that. These atoms have lost at least half of their shortest bonds to their own crystal, and are bonded to the other: 2 Cl of Rb₂PtCl₆ (from Pt to Si)."]}, "run_times": ["structure search with the learned potential PET-MAD and D3 (264 atoms): 1,064 s on 16 vCPUs (AMD EPYC).", "r²SCAN+rVV10 potentials and edges of a bulk crystal in our DFT code, 2 runs (4 to 9 atoms): 4 to 17 s each on 16 vCPUs (AMD EPYC, Intel Xeon).", "HSE06 band edges of a bulk crystal in our DFT code, 2 runs (4 to 9 atoms): 7 to 9 s each on 16 vCPUs (AMD EPYC).", "r²SCAN+rVV10 relaxation of a slab in our DFT code, 4 runs (108 to 264 atoms): 108 to 3,879 s each on 16 vCPUs (Intel Xeon).", "r²SCAN+rVV10 single point of a slab in our DFT code, 3 runs (108 to 264 atoms): 58 to 322 s each on 16 vCPUs (Intel Xeon)."]}